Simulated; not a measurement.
{"formula": "LiBa2GaSe4", "space_group": "P2_1/m", "property": "Bader charges", "method": {"name": "r²SCAN+rVV10, with Bader's analysis of the density", "program": "our DFT code", "known_error": "In our tests on over 100 crystals, our DFT code's and VASP's mean charges of an element differed by 0.01 e in the median, and by about 0.3 e at most, in perchlorates, where our DFT code's match a calculation with all the electrons."}, "notes": ["A Bader charge is not an oxidation state: in a salt it's usually smaller, and in an alloy it also counts how the atoms share the space.", "Our own script averages the atoms' charges, and gives any maximum of the density on a bond between two like atoms of a non-metal or metalloid to those atoms.", "The remaining notes are on the crystal's structure and ground state.", "The gap in r²SCAN+rVV10 is typically 20 to 30% too narrow, by our tests."], "structure": {"cell": {"a": 7.503, "b": 7.267, "c": 8.558, "beta": 106.6}, "sites": [["Li", "2e", 0.2278, 0.25, 0.3061], ["Ba", "2e", 0.7499, 0.25, 0.4384], ["Ba", "2e", 0.7615, 0.25, 0.9396], ["Ga", "2e", 0.2274, 0.25, 0.8059], ["Se", "2e", 0.4044, 0.25, 0.0892], ["Se", "2e", 0.4079, 0.25, 0.6122], ["Se", "4f", 0.0111, -0.0003, 0.7479]], "relaxed_in": "r²SCAN+rVV10", "starting_structure": "a guess, made by putting other elements into another crystal's structure, and relaxing or resizing it with learned potentials"}, "values": {"mean_charges_e": {"Li": 0.88, "Ba": 1.47, "Ga": 1.1, "Se": -1.23}, "mean_basin_volumes_Å3": {"Li": 3.8, "Ba": 27.6, "Ga": 13.9, "Se": 37.7}}, "ground_state": {"method": "r²SCAN+rVV10", "program": "our DFT code", "energy_above_hull_meV_per_atom": 5, "magnetic_order": "none"}, "run_times": {"this_property": ["Our DFT code, r²SCAN+rVV10 single point with Bader charges (16 atoms, 90 k-points): 25 s on 16 vCPUs (Intel Xeon)."]}}